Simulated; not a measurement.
{"film": "amorphous Ga–Zn oxide (Ga:Zn = 2:1)", "defect": "one Cl in place of an O", "series": "Cl atoms in place of O in amorphous Ga–Zn oxide (Ga:Zn = 2:1), from site to site", "method": "Plane-wave PAW DFT in our DFT code, at the one k-point (¼, ¼, ¼) and at the film's own fixed lattice. r²SCAN found the structures, with the middle of a smooth cutoff at 330 eV in the searches and then at 540 eV. HSE06, DD-PBE0 and HISS are single points at those structures, at 510 eV. DD-PBE0 has 1/ε∞ = 0.313 of exact exchange, by the film's calculated ε∞, and HISS is a double range-separated hybrid. An even number of electrons was relaxed without spin, and then tested for a lower magnetic state in r²SCAN, but not in the hybrids. \"HSE06, relaxed\" is no single point, but has each structure converged again in HSE06. At each charge DFT relaxed starting structures about the site. Where a first round of those gave a form of the wanted sort, with an even number of electrons, a learned potential proposed more. The lowest form of that sort was taken, which needn't be the lowest in the cell. Where hops were searched, it then settled, step by step, into any lower minimum that it reaches with its charge kept, either over less than 0.2 eV or, if that minimum is no hop away, by a way no higher than its lowest hop. The film wasn't annealed about it. At +1 it's the ion Cl⁻ at the chosen O's site, or within 2.5 Å of it. At −1, r²SCAN searched for a form that traps two further electrons on metals, of which one lies within 4.2 Å of that site or of the ion. Where there is none, or the level (+1/−1) lies over the conduction edge, it's a shallow donor as far as this search shows, and any such trap is at most metastable. Its starts had the ion at or beside its site, so that form and level are for an ion that has had no time to diffuse away. Parting into a neutral vacancy and a distant ion is often lower, and is estimated apart, where both were calculated. That adds the vacancy's formation energy to that of the added ion that is its cell's lowest in r²SCAN, with no interaction or barrier. Charge 0 wasn't searched, since all three traps of one electron that we tested gave it to the band in a larger cell. A hop moves the defect by over 1.5 Å, or changes which anions are bonded to each other. It keeps its charge all the way, and in r²SCAN has a barrier back of at least 0.15 eV. Ways on which the charge leaves for a band weren't aimed at, and don't count. A move of under 2.5 Å counts only if the ion both loses a metal and gains one. Changing places with an O was hardly searched. A hop may only cross the void that it's in, and leaving that can take several times as much, so the lowest doesn't show how mobile it is. Its hops were aimed at places between the film's atoms. Most leave its own site vacant, though an O may move in. Those by way of a second vacancy, which may be far lower, weren't searched. A hop's barrier is r²SCAN's highest saddle over the start, with no zero-point energy or correction for images. Where it has several, those within 0.1 eV of that one were tested too, and some lower ones, as where its prefactor is large. Its rate adds the waiting time over any of them that lengthens the wait by a quarter or more in some method. An untested one may still be the slowest. A rate is along that one way, and counts no time in any minimum but the start. A hop's end may fall further. A single hop may be undone, so these aren't the activation energies of diffusion. Climbing-image nudged elastic bands (NEBs) ran towards the likeliest neighbouring minima. A saddle was sought at each hump, and any that converged was relaxed down both sides, until saddles, or NEBs with no hump, joined the two ends, or a few rounds had run. The lowest hops found are given, with each sort of end in turn. Rates are from harmonic transition-state theory with quantum modes and no thermal expansion, times Skodje and Truhlar's tunnelling factor for a parabolic barrier. A prefactor is one saddle's rate divided by exp(−barrier/kT), so it includes the zero-point energy, which the barrier leaves out. Every method's rate has r²SCAN's prefactor, in which any other mode within 15 cm⁻¹ of zero counts as 15. The modes are the whole cell's, at the lower cutoff. Structures and charges are r²SCAN's. A way that was still unjoined after a few rounds of NEBs was dropped, unless those put it under every joined hop, in which case more were run. In, Ga and Zn count as bonded to O, F or N within 2.65, 2.35 and 2.5 Å, and to Cl within 0.35 more. Two anions are bonded within 2.1 Å, or 2.3 with Cl. A metal's count of O leaves out an added O₂. Its bond to O is broken or made if it passes that length by 0.15 Å on both sides.", "film's_making": "The film is modelled by 8 cubic, periodic and stoichiometric cells of 168 atoms, with no surface and no hydrogen of their own. A learned potential cooled each from a melt, at 10 K/ps from 1,900 to 700 K, at no pressure. r²SCAN relaxed the cells to zero pressure, though a cube keeps a shear stress of about 1 GPa, and aged them: it put a vacancy (neutral, and +2) or a proton at each O, or a hydride beside each metal atom, relaxed, undid that and relaxed again, and kept any form that was over 0.04 eV lower with no O–O or metal–metal bond. A wider search can still find lower ones. A sputtered or ALD film isn't made so, and its structure may differ.", "known_errors": "At 14 sites of seven such defects in two compositions, r²SCAN's search was repeated with about twice the starts and paths. Two, of F and Cl in an O's place, found lower starts and hadn't ended. Of the others' 14 lowest barriers, eight stayed within 0.05 eV, and six fell, by 3 to 23%, so a lower hop is often missed. Converged again in cells four times as large, in r²SCAN at the lower cutoff, 13 barriers moved by 0.06 eV (root mean square; 4% of their mean), and one of them by about 20%. Another, which moves 26 atoms, didn't converge there. At the same structures, 94 r²SCAN barriers, none of them O₂'s, differed in VASP by 0.05 eV (root mean square; 4% of their mean), and the oxide ion's by 9%. Against the RPA at the same structures, 131 barriers of F, Cl, N₂ and the oxide ion differed by 8% in r²SCAN, 4% in HSE06, 5% in DD-PBE0 and 14% in HISS (root mean squares, over their mean of 1.3 eV). These defects' prefactors weren't tested, and nor was the harmonic approximation.", "lab_check": "We know of no measured barrier or rate that is surely this defect's, so these values are unchecked.", "cell": {"atoms": "Ga48 Zn24 O96", "side_Å": 12.83, "film's_density_g/cm³": 5.08}, "site": "cell 1, site 114 (Ga3), an O that was chosen at random, apart from its cell's others", "charges": [{"charge": "+1", "start": {"it_is": "a chloride ion", "its_anions": [{"atom": "Cl", "its_metals_(and_how_many_O_each_has)": "Ga at 2.30 Å (4 O), Ga at 2.36 Å (4 O), Ga at 2.48 Å (4 O)", "Bader_charge_e": -0.62}]}, "search": "18 relaxations at neighbouring places, 13 NEBs and 11 saddles, some of which may be the same", "hops": [{"hop": "Cl moves to another place", "its_move_Å": 1.7, "its_metals": {"kept": "Ga2", "lost": "Ga", "gained": "Zn2"}, "from_its_site_at_the_start_and_the_end_Å": [0.4, 1.7], "an_O_ends_within_1_Å_of_where_it_was": false, "saddles_on_the_way": 4, "at_the_highest": "a rearrangement on the way", "film's_change": {"furthest_move": "O by 2.35 Å", "move_over_0.5_Å": "10 O, 1 Cl, 2 Ga and 2 Zn", "bonds_broken": "4 Ga–O and 3 Zn–O", "bonds_made": "2 Ga–O and 2 Zn–O"}, "saddle": {"its_unstable_mode_moves_most": "Zn", "its_anions": [{"atom": "Cl", "its_metals_(and_how_many_O_each_has)": "Ga at 2.23 Å (4 O), Ga at 2.30 Å (4 O)", "Bader_charge_e": -0.63}], "moving_O's_metals": "Ga at 1.84 Å (4 O), Zn at 1.92 Å (5 O), Zn at 2.00 Å (4 O)", "atoms_within_3.5_Å_of_the_moving_O_xyz": "O 0.00 0.00 0.00; Ga -0.72 -1.51 0.76; Zn 1.61 0.88 0.54; Zn -1.63 1.14 0.23; Zn 1.73 -1.04 -1.65; O 2.62 -1.13 0.04; O -1.81 -0.78 2.08; O 0.61 -2.21 1.87; O -1.20 2.71 -0.76; O -1.41 -2.72 -0.43; O 0.65 2.57 1.60; O -3.10 -0.13 -0.05; O 2.32 2.06 -1.01; O 1.13 -2.86 -1.21; O -0.76 -1.30 -3.04", "imaginary_wavenumber_cm⁻¹": 55}, "end": {"it_is": "a chloride ion", "its_anions": [{"atom": "Cl", "its_metals_(and_how_many_O_each_has)": "Ga at 2.33 Å (4 O), Ga at 2.35 Å (4 O), Zn at 2.75 Å (4 O), Zn at 2.78 Å (4 O)", "Bader_charge_e": -0.64}]}, "end_over_the_start_eV": {"r²SCAN": 0.43, "HSE06": 0.4, "DD-PBE0": 0.51, "HISS": 0.6, "HSE06, relaxed": 0.41}, "barrier_eV": {"r²SCAN": 0.88, "HSE06": 0.96, "DD-PBE0": 1.08, "HISS": 1.23, "HSE06, relaxed": 0.96}, "barrier's_range_across_methods": {"eV": 0.35, "percent_of_their_mean": 34}, "zero-point_change_eV": -0.1, "other_saddles_that_slow_it": [{"over_r²SCAN's_highest_eV": {"r²SCAN": -0.01, "HSE06": -0.02, "DD-PBE0": -0.01, "HISS": 0.03}, "imaginary_wavenumber_cm⁻¹": 35, "zero-point_change_eV": -0.12, "prefactor_THz": {"100 °C": 480.0, "250 °C": 270.0, "400 °C": 210.0}}, {"over_r²SCAN's_highest_eV": {"r²SCAN": -0.03, "HSE06": -0.03, "DD-PBE0": -0.06, "HISS": -0.11}, "imaginary_wavenumber_cm⁻¹": 56, "zero-point_change_eV": -0.07, "prefactor_THz": {"100 °C": 25.0, "250 °C": 18.0, "400 °C": 16.0}}], "rates": {"100 °C": {"prefactor_THz": 170.0, "log10_of_the_rate_per_second": {"r²SCAN": 1.7, "HSE06": 0.7, "DD-PBE0": -0.6, "HISS": -2.7, "HSE06, relaxed": 0.7}, "range_in_decades": 4.4}, "250 °C": {"prefactor_THz": 100.0, "log10_of_the_rate_per_second": {"r²SCAN": 4.9, "HSE06": 4.2, "DD-PBE0": 3.2, "HISS": 1.9, "HSE06, relaxed": 4.1}, "range_in_decades": 3.0}, "400 °C": {"prefactor_THz": 85.0, "log10_of_the_rate_per_second": {"r²SCAN": 6.7, "HSE06": 6.1, "DD-PBE0": 5.4, "HISS": 4.4, "HSE06, relaxed": 6.1}, "range_in_decades": 2.3}}, "notes": ["Its rates count the other saddles given too, while the barrier and the prefactor beside them are those of r²SCAN's highest alone. A height over it is from single points at both saddles, as the search left them, with spin tested only at a narrow gap. Relaxed HSE06 takes HSE06's.", "Much of the cell rearranges on the way, so its barrier and prefactor may depend strongly on the cell's size."]}], "barriers_of_the_other_hops_that_were_found,_in_r²SCAN_at_the_lower_cutoff_eV": [1.48, 2.37, 3.76], "notes": ["r²SCAN's search also met a minimum 1.83 eV under the start, with the defect 2.6 Å away and 5 of the atoms moved by over 0.5 Å."]}], "note_on_the_runs": "A run of rough relaxations has up to four, with the time of all and the steps of the longest.", "run_times": ["rough r²SCAN relaxations of a search, in our DFT code, 5 runs (168 atoms): 233 to 1,742 s each on 4 vCPUs (AMD EPYC, AMD EPYC 9755, Intel Xeon).", "rough r²SCAN bands, with their saddles and descents, in our DFT code, 13 runs (168 atoms): 367 to 3,772 s each on 4 vCPUs (AMD EPYC, AMD EPYC 9755, Intel Xeon).", "r²SCAN saddle search and single point, in our DFT code (168 atoms): 220 s on 8 vCPUs (AMD EPYC).", "single points in HSE06, DD-PBE0, HISS, with the search for lower states, in our DFT code, 2 runs (168 atoms): 38 to 42 s each on one H100.", "HSE06 saddle search and single point, in our DFT code (168 atoms): 25 s on one H100.", "r²SCAN relaxation and single point, in our DFT code (168 atoms): 460 s on 8 vCPUs (Intel Xeon).", "HSE06 relaxation and single point, in our DFT code (168 atoms): 21 s on one H100.", "the whole cell's rough r²SCAN force constants, by finite differences, in our DFT code, 5 runs (168 atoms): 164 to 191 s each on one H100.", "single points in r²SCAN, HSE06, DD-PBE0, HISS, with the search for lower states, in our DFT code, 4 runs (168 atoms): 39 to 65 s each on one H100."]}